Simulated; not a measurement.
{"property": "nucleation of a metal on a surface: a small cluster, flat against heaped", "metal": "Ta", "atoms": 3, "substrate": "bare tetragonal W₂N(001), of the β-Mo₂N type", "series": ["Ta clusters on bare tetragonal W₂N(001), of the β-Mo₂N type, by the number of atoms", "Clusters of 3 atoms on bare tetragonal W₂N(001), of the β-Mo₂N type, by the metal", "Clusters of 3 Ta atoms, by the substrate"], "slab": "The slab was cut from the bulk crystal, with 4 atomic layers. The lowest 2 are held at the bulk's places. Its cell has 96 atoms. This ordered crystal is a model of the cubic phase, whose N atoms are disordered. So a structure in which the slab's atoms have moved far can count some of that gain as binding.", "method": "Plane-wave PAW DFT, with a dipole correction, a 3×3 k-mesh and 0.15 eV of Gaussian smearing, from which the energies are extrapolated to none. PBEsol (cutoff 510 eV) chose the structures. r²SCAN+rVV10 (510 eV) and RPBE (510 eV) relaxed those again wherever they give a value, with no wider search. All are on r²SCAN+rVV10's lattice. In the DFT code each final energy had a search for lower electronic states with collinear spins, which doesn't try every magnetic order. There is no spin–orbit, zero-point or thermal term, and no vibrations were calculated. The free atom is in each method's lowest state, which needn't be the real atom's.", "search": "The learned potentials PET-MAD-S v1.6.0 and PET-OMat-S v1.0.0 (with D3) and a third one relaxed 370 random, grown and altered starts, and any that split or came within 4.3 Å of its periodic image was dropped. PBEsol at 450 eV on a 2×2 k-mesh shifted off Γ began to relax 11 of their low structures, and went on with 5, of which 3 had the full settings. A potential also chose some of the relaxations' steps, but every structure here ends on DFT's own forces (at most 0.06 eV/Å, or 0.08 in the other relaxed methods).", "definitions": "A cluster is heaped if an atom sits on top of others, or stands over 1.2 Å above one and clearly further from the slab, so an upright one counts. Any other is called flat, and can be tilted, puckered or even three-dimensional. Either may be a saddle. One under which a bond of the slab has parted counts apart, as reacted. Reactions, alloying and defects weren't searched for. But for their difference, the energies are of the lower of flat and heaped, and a positive binding is a gain.", "known_errors": "This method missed our own marks against measurements. In r²SCAN+rVV10, dimers' binding on metals had a median error of 47% (0.09 eV; always guessing the measured median gives 34%), too strong in 6 of 14, with the right sign in 10 of 11 changes over 0.1 eV. Lone atoms' binding, nearly all on metals, had a median error of 26% (0.53 eV; always guessing the measured median gives 15%), too strong in 21 of 26, with the right sign in 48 of 62 changes over 0.1 eV. Whether the flat cluster of six is the lower gave the observed wetting in 50 of 59 pairs, and wrongly said 'wets' in 9 and 'does not wet' in 0, while guessing that metals alone are wetted gets 50. No nitride, silica or passivated face was among these. A search of twice the effort from another seed, on 25 random pairs of this sort, ended over 0.1 eV lower for 8 of 129 structures and as much higher for 1 (by at most 1.2 eV, or 11% of that one's binding against free atoms). It found 6 forms that the first hadn't, and missed 3. With a denser mesh (and a metal one layer thicker) or a wider sheet, the binding per atom of 12 clusters of four against free atoms moved by at most 0.09 eV (2%). Heaped less flat moved by at most 0.11 eV (10% of its mean size), but for one case whose new search missed the lowest heap, by 2.0 eV.", "doubts": ["Some of these results are doubtful; see the notes after them."], "energies_eV": {"binding per atom, against lone adatoms": {"PBEsol": 0.49, "r²SCAN+rVV10": 0.56, "RPBE": 0.46}, "binding of the last atom, against a lone adatom": {"PBEsol": 0.97, "r²SCAN+rVV10": 1.13, "RPBE": 1.0}, "energy per atom over the bulk metal": {"PBEsol": 1.11, "r²SCAN+rVV10": 1.02, "RPBE": 1.23}, "binding per atom, against free atoms": {"PBEsol": 7.82, "r²SCAN+rVV10": 7.28, "RPBE": 6.24}}, "agreement_on_the_sign": {"binding per atom, against lone adatoms": "all 3 methods agree"}, "forms_not_found": {"heaped": "The potentials' search gave no heaped structure, so DFT tried none."}, "reacted_over_the_lowest_intact_in_PBEsol_eV": -1.98, "structures_in_PBEsol": {"surface_cell_ang": [[12.1, 0.0], [0.0, 12.1]], "flat": {"shape": "planar", "raised_atoms": 0, "distances_between_neighbours_ang": [2.73, 2.73], "each_atom's_nearest_in_the_slab_ang": ["N 1.99", "W 2.59, W 2.60, W 2.71, W 2.87", "W 2.59, W 2.60, W 2.71, W 2.87"], "heights_over_the_clean_slab's_highest_atom_but_H_ang": [1.55, 1.36, 1.36], "largest_move_of_a_slab_atom_but_H_ang": 0.49, "bader_charge_e": 1.02, "atoms'_Hirshfeld_moments_muB": [0.0, 0.0, 0.0], "moment_of_the_cell_muB": 0.0, "work_function_eV": 3.78, "binding_within_the_cluster_lifted_off_and_frozen_eV": 7.37, "binding_of_that_frozen_cluster_to_the_slab_eV": 16.09, "distance_to_its_periodic_image_ang": 9.4, "atoms_from_its_middle_ang": ["Ta -0.86 -0.86 0.13", "Ta 1.86 -1.00 -0.06", "Ta -1.00 1.86 -0.06"], "nearest_slab_atoms_ang": ["N -1.15 -1.15 -1.82", "W -2.47 0.53 -1.73", "W 0.53 -2.47 -1.74", "W 0.86 0.86 -1.58", "W 3.54 -2.43 -1.65", "W -2.43 3.54 -1.64", "W 0.53 3.66 -1.69", "W 3.66 0.53 -1.69", "W -2.63 -2.63 -1.62", "W -0.93 2.11 -3.39", "W 2.11 -0.93 -3.40", "N 2.11 -4.05 -1.50", "N -4.05 2.11 -1.50"]}, "reacted": {"shape": "planar", "distances_between_neighbours_ang": [3.11, 3.4], "each_atom's_nearest_in_the_slab_ang": ["W 2.56, W 2.61, W 2.64, W 2.69", "N 1.94", "N 1.93"], "heights_over_the_clean_slab's_highest_atom_but_H_ang": [1.26, 1.41, 1.42], "slab_bonds_parted": {"N–W": 6}, "largest_move_of_a_slab_atom_but_H_ang": 1.85, "bader_charge_e": 1.67, "atoms'_Hirshfeld_moments_muB": [0.0, 0.2, 0.1], "moment_of_the_cell_muB": 0.4, "work_function_eV": 3.69, "distance_to_its_periodic_image_ang": 7.2, "atoms_from_its_middle_ang": ["Ta -1.05 2.84 -0.10", "Ta -0.70 -0.25 0.05", "Ta 1.75 -2.60 0.06"], "nearest_slab_atoms_ang": ["N 1.86 -4.50 -0.25", "N -2.62 -0.25 -0.24", "W 0.35 -1.63 -1.82", "W 0.51 1.46 -1.58", "W 0.32 4.41 -1.67", "W 3.47 -1.49 -1.60", "W -2.69 4.30 -1.58", "W -2.74 1.31 -1.53", "W 0.38 -4.68 -1.55", "W -2.76 -1.69 -1.59", "W 3.30 -4.66 -1.66", "W -1.14 2.89 -3.35", "N 2.02 2.95 -1.44"]}}, "lone_adatom": {"binding_against_the_free_atom_eV": {"PBEsol": 7.33, "r²SCAN+rVV10": 6.72, "RPBE": 5.79}, "in_PBEsol": {"each_atom's_nearest_in_the_slab_ang": ["W 2.59, W 2.59, W 2.65, W 2.65"], "heights_over_the_clean_slab's_highest_atom_but_H_ang": [1.31], "largest_move_of_a_slab_atom_but_H_ang": 0.12, "bader_charge_e": 0.31, "atoms'_Hirshfeld_moments_muB": [0.0], "moment_of_the_cell_muB": 0.0, "work_function_eV": 3.75}}, "free_atom's_unpaired_electrons": {"PBEsol": 3.0, "r²SCAN+rVV10": 3.0, "RPBE": 3.0}, "bulk_metal_cohesive_energy_eV": {"PBEsol": 8.93, "r²SCAN+rVV10": 8.3, "RPBE": 7.48}, "clean_slab_in_PBEsol": {"work_function_eV": 4.0}, "other_runs": "Those of the lone adatom, the clean slab and the other references are in this pair's record of two atoms, and each smaller cluster's in its own.", "notes_on_the_results": {"doubts": ["With 1, 2 and 3 Ta a reacted structure lies lower in PBEsol, so the intact ones that the energies use are only metastable.", "The clean slab is magnetic in r²SCAN+rVV10, which may be an artefact, and the energies there include whatever of that magnetism the metal quenches."]}, "run_times": ["relaxations with a learned potential, and not DFT, 3 runs (99 atoms): 1 to 15 s each on one shared H100.", "search for a cluster's structures on the learned potential PET-MAD-S v1.6.0 (99 atoms): 528 s on 8 vCPUs (Intel Xeon).", "search for a cluster's structures on the learned potential PET-OMat-S v1.0.0 (99 atoms): 457 s on 8 vCPUs (AMD EPYC).", "PBEsol points of a first look at a cluster, in the DFT code, 4 runs (99 atoms): 86 to 219 s each on 8 vCPUs (AMD EPYC, Intel Xeon).", "PBEsol points of a first look at a cluster (first steps chosen on PET-OMat-S v1.0.0, corrected to them), in the DFT code, 4 runs (99 atoms): 119 to 286 s each on 8 vCPUs (AMD EPYC, Intel Xeon).", "PBEsol points of a first look at a cluster (first steps chosen on PET-MAD-S v1.6.0, corrected to them), in the DFT code, 3 runs (99 atoms): 107 to 124 s each on 8 vCPUs (AMD EPYC).", "PBEsol points that relax a cluster (first steps chosen on PET-OMat-S v1.0.0, corrected to them), in the DFT code, 2 runs (99 atoms): 118 to 172 s each on 8 vCPUs (AMD EPYC, Intel Xeon).", "PBEsol points that relax a cluster (first steps chosen on PET-MAD-S v1.6.0, corrected to them), in the DFT code, 2 runs (99 atoms): 156 to 446 s each on 8 vCPUs (AMD EPYC, Intel Xeon).", "PBEsol points that relax a cluster, in the DFT code (99 atoms): 557 s on 8 vCPUs (AMD EPYC 9755).", "PBEsol points that relax a cluster, with the search for lower states (first steps chosen on PET-OMat-S v1.0.0, corrected to them), in the DFT code, 2 runs (99 atoms): 1,104 to 2,233 s each on 32 vCPUs (AMD EPYC 9755).", "PBEsol points that relax a cluster, with the search for lower states (first steps chosen on PET-MAD-S v1.6.0, corrected to them), in the DFT code (99 atoms): 1,252 s on 32 vCPUs (Intel Xeon).", "r²SCAN+rVV10 points that relax a cluster, with the search for lower states (first steps chosen on PET-OMat-S v1.0.0, corrected to them), in the DFT code (99 atoms): 2,781 s on 32 vCPUs (AMD EPYC 9755).", "RPBE points that relax a cluster, with the search for lower states (first steps chosen on PET-OMat-S v1.0.0, corrected to them), in the DFT code (99 atoms): 3,371 s on 32 vCPUs (AMD EPYC 9755).", "PBEsol single points of a cluster lifted off its slab, with the search for lower states, in the DFT code (3 atoms): 165 s on 8 vCPUs (AMD EPYC 9755)."]}